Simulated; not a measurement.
{"series": "The ideal strength of C11b crystals in uniaxial strain normal to (1 0 0)", "what_changes": "the crystal", "about": "These values are gathered from the members' own records, and the series may have further members that aren't given here. A pair of members is compared in the methods that have both. The methods disagree on it if two put it in opposite orders, each by more than any stated margin, and it's otherwise too close to tell if one is within that margin. Signs are counted likewise. A percentage is null where the mean size is within the margin. Agreement between methods doesn't show that they're right.", "quantities": [{"quantity": "the peak stress, in GPa", "methods_and_checks": ["The ideal strength is the first peak of the true stress against the engineering strain, along a path that keeps the cell's periodicity and the symmetry that the load leaves. It is an upper bound for a crystal with no defects, and real ones usually fail far below it. Each functional followed its own path in VASP 6.6.1 (a patched build). Values of this sort haven't been checked against measurements."], "members": [{"member": "C11b MoSi2", "note": "In r²SCAN the path becomes unstable at about 16.4% strain and 42.3 GPa, which is 93% of its highest stress, by a soft phonon at q = (0.5, 0.5, 0). Beyond that the crystal would leave this path. It may fail there, or turn into a less symmetric form that carries more, which wasn't followed.", "r2SCAN": 45.5, "PBEsol": 43.0, "RPBE": 39.1}, {"member": "C11b WSi2", "note": "In r²SCAN the path becomes unstable at about 15.3% strain and 43.3 GPa, which is 93% of its highest stress, by a soft phonon at q = (0.5, 0, 0.5). Beyond that the crystal would leave this path. It may fail there, or turn into a less symmetric form that carries more, which wasn't followed.", "r2SCAN": 46.8, "PBEsol": 43.8, "RPBE": 40.0}], "agreement": {"margin": 0.2, "all methods": {"on_each_member's_sign": {"agree": 2, "disagree": 0}, "on_each_pair's_order": {"agree": 1, "disagree": 0}}, "PBEsol against r2SCAN": {"on_each_member's_sign": {"agree": 2, "disagree": 0}, "on_each_pair's_order": {"agree": 1, "disagree": 0}, "mean_difference": -2.75, "mean_absolute_difference_as_percent_of_the_mean_size": 6.0, "mean_absolute_difference_in_changes_between_members_as_percent_of_their_mean_size": 38.5}, "RPBE against r2SCAN": {"on_each_member's_sign": {"agree": 2, "disagree": 0}, "on_each_pair's_order": {"agree": 1, "disagree": 0}, "mean_difference": -6.6, "mean_absolute_difference_as_percent_of_the_mean_size": 14.3, "mean_absolute_difference_in_changes_between_members_as_percent_of_their_mean_size": 30.8}}}, {"quantity": "the strain at the peak, in per cent", "methods_and_checks": ["The ideal strength is the first peak of the true stress against the engineering strain, along a path that keeps the cell's periodicity and the symmetry that the load leaves. It is an upper bound for a crystal with no defects, and real ones usually fail far below it. Each functional followed its own path in VASP 6.6.1 (a patched build). Values of this sort haven't been checked against measurements."], "members": [{"member": "C11b MoSi2", "note": "In r²SCAN the path becomes unstable at about 16.4% strain and 42.3 GPa, which is 93% of its highest stress, by a soft phonon at q = (0.5, 0.5, 0). Beyond that the crystal would leave this path. It may fail there, or turn into a less symmetric form that carries more, which wasn't followed.", "r2SCAN": 21.0, "PBEsol": 21.0, "RPBE": 21.0}, {"member": "C11b WSi2", "note": "In r²SCAN the path becomes unstable at about 15.3% strain and 43.3 GPa, which is 93% of its highest stress, by a soft phonon at q = (0.5, 0, 0.5). Beyond that the crystal would leave this path. It may fail there, or turn into a less symmetric form that carries more, which wasn't followed.", "r2SCAN": 21.0, "PBEsol": 21.0, "RPBE": 21.0}], "agreement": {"margin": 2.0, "all methods": {"on_each_member's_sign": {"agree": 2, "disagree": 0}, "on_each_pair's_order": {"agree": 0, "disagree": 0, "too_close_to_tell": 1}}, "PBEsol against r2SCAN": {"on_each_member's_sign": {"agree": 2, "disagree": 0}, "on_each_pair's_order": {"agree": 0, "disagree": 0, "too_close_to_tell": 1}, "mean_difference": 0.0, "mean_absolute_difference_as_percent_of_the_mean_size": 0.0, "mean_absolute_difference_in_changes_between_members_as_percent_of_their_mean_size": null}, "RPBE against r2SCAN": {"on_each_member's_sign": {"agree": 2, "disagree": 0}, "on_each_pair's_order": {"agree": 0, "disagree": 0, "too_close_to_tell": 1}, "mean_difference": 0.0, "mean_absolute_difference_as_percent_of_the_mean_size": 0.0, "mean_absolute_difference_in_changes_between_members_as_percent_of_their_mean_size": null}}}]}